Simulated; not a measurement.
{"material": "P6₃/mmc CuS(0001) on R-3m RbTbSe₂(0001)", "family": "metals on semiconductors and insulators", "design": {"substrate": "RbTbSe2", "film": "CuS", "fit": 1}, "method": "One abrupt interface between two stoichiometric slabs in vacuum, at 0 K, with the film strained to the substrate. Indices are on the axes of each space group's standard setting. Each crystal was relaxed beforehand in r²SCAN+rVV10 in VASP. The learned potential PET-MAD ranked its faces and endings, and with D3 chose the arrangement, and but for magnetic metals and some other magnets set the film's thinning and inner displacements and each slab's far face, which DFT holds as they are. r²SCAN+rVV10 in our DFT code (PAW, 480 eV, dipole correction) relaxed up to 6 Å on each side of the interface, and the same atoms of each slab alone, for up to three pairs of endings. The values are those of the pair with the highest work of separation less the cost of its two cuts, which is the potential's less what the bare slabs gain in DFT. Band edges are those of the unstrained bulk crystals in HSE06, plus any spin–orbit shift from r²SCAN in VASP, lined up by the atoms' potentials in each slab's middle, and followed to the interface along any field there.", "check_against_measurements": {"summary": "The barriers were compared with published measurements on 249 pairs, whatever face was measured and with a pair's two barriers related by its measured gap, and were 0.45 eV off for electrons and 0.53 for holes (root mean square), with the largest misses on wide gaps. Their differences between two substrates under one metal beat predicting none, though for electrons only narrowly without the gaps of over 5 eV, but those between two metals on one substrate didn't: they were 0.44 eV off against 0.38, though 70% of those measured at 0.2 eV or more had the right sign. The works were compared with those of 62 pairs, mostly from liquid drops on ceramics or glass and then raised by 28% (the median by which the solid metals' calculated surface energies exceed their liquids' measured surface tensions), and were 0.76 J/m² too high on average, most of all on nitrides, SiC and diamond, and their differences were worse than predicting none (1.04 against 0.54 J/m²). The dipole is unchecked. Where two metals' barriers were calculated to differ by 0.65 eV or more, the measured difference was typically a third of that, so a ranking of metals is the calculation's, and may not hold in real contacts. The 25 electron barriers that were calculated at 0.6 eV or less, with 1.5 eV or more for holes, were 0.5 eV too low on average. About a fifth of the library was added after this comparison: most of its magnets, ordered alloys and semimetals, every crystal of over 24 atoms, and those with Pr, Nd or a noble gas. Eleven electron barriers with those metals, seven of them Cr's, were then 0.77 eV off, or 0.43 without Cr on BN, which was 2.2 eV too low. Three more were stopped unfinished.", "properties": {"electron barrier": {"bar": "missed, with an error in a change of substrate of 0.63 eV, against a bar of 0.40 and 1.31 for predicting no change", "least_change_taken_as_resolved": "0.65 eV"}, "hole barrier": {"bar": "missed, with an error in a change of substrate of 0.80 eV, against a bar of 0.40 and 1.71 for predicting no change", "least_change_taken_as_resolved": "0.8 eV"}}, "failed": {"a barrier's change between two metals on one substrate": "an error of 0.44 eV, against a bar of 0.40 and 0.38 for predicting no change", "work of separation": "an error in a change of 1.04 J/m², against a bar of 0.45 and 0.54 for predicting no change"}}, "known_limit": "Against measurements of liquid metals on crystals with a gap, this method's works of separation did worse than predicting no change. They are those of ideal, clean faces, and can be many times the measured ones, above all on diamond, SiC and nitrides. Where our DFT code holds a lanthanide's 4f shell in the core, it uses pslibrary's PAW files with an added f projector. That projector was set by agreement with VASP, so a repeat in VASP isn't wholly independent.", "warnings": ["The 4f electrons of Tb are held in the core, as for a trivalent atom, by pslibrary's PAW files with an added f projector that was set by agreement with VASP.", "Nothing tests how far the two crystals would react in time, or whether this interface could be grown. Other faces, endings or oxygen contents can give very different values."], "caution": "Some of these results are doubtful; see the notes after them.", "substrate": {"formula": "RbTbSe2", "space_group": "R-3m", "lattice_lengths_A": [4.215, 4.215, 23.7], "face": "(0001)", "cells_in_the_ending": 2, "outer_planes_before_relaxing": "Rb, Se₂ at 2.4 Å", "on_the_relaxed_bare_face": "each element's outermost atom lies at a depth of 0.0 Å for Rb, 2.0 Å for Se and 3.6 Å for Tb", "hse06_gap_eV": 2.54, "r2scan_rvv10_gap_without_spin_orbit_coupling_eV": 2.22, "spin_orbit_coupling_included": true, "bare_ionisation_energy_eV": 1.93, "bare_electron_affinity_eV": -0.61}, "film": {"formula": "CuS", "space_group": "P6_3/mmc", "lattice_lengths_A": [3.755, 3.755, 16.253], "face": "(0001)", "cells_in_the_ending": 1, "outer_planes_before_relaxing": "CuS, Cu at 2.3 Å", "on_the_relaxed_bare_face": "each element's outermost atom lies at a depth of 0.0 Å for Cu and 0.2 Å for S", "note": "The lattice lengths are the unstrained crystal's, and the bare levels the strained film's.", "bare_work_function_eV": 5.29}, "fit": "8 cells of CuS(0001) on 6 of RbTbSe₂(0001), with [11-20] along [1-100], in 92.3 Å² and 168 atoms; the film is strained by −2.8% and −2.8% in the plane and +1.4% along its normal", "values": {"electron_barrier_eV": 2.5, "hole_barrier_eV": 0.04, "work_of_separation_J_per_m2": 0.51, "shortest_distance_across_A": 3.21, "interface_dipole_eV": 3.4}, "standard_errors": {"electron_barrier_eV": 0.2, "hole_barrier_eV": 0.2, "interface_dipole_eV": 0.2}, "definitions": {"electron_barrier_eV": "The substrate's conduction edge less the Fermi level.", "hole_barrier_eV": "The Fermi level less the substrate's valence edge.", "work_of_separation_J_per_m2": "The energy to part the interface into two relaxed slabs, with the film still strained.", "shortest_distance_across_A": "The shortest distance between an atom of the substrate and one of the film.", "interface_dipole_eV": "How far joining raises the film's levels against the substrate's, from where a common vacuum level puts them.", "standard_errors": "Rough allowances for tied endings, a field in a slab, charge in r²SCAN's bands or a semimetal's gap on the k-mesh. They aren't statistical, and leave out the method's own error."}, "search": ["the learned potential PET-MAD, with D3's dispersion, relaxed 32 placings of 2 pairs of endings, and has a work of separation of 0.71 J/m² for this one", "RbTbSe₂(0001) is made neutral by a partly filled outer plane, and ends, before relaxing and in 2 cells of its face, in Rb, Se₂ at 2.4 Å", "CuS ends, before relaxing and in one cell of its face, in CuS, Cu at 2.3 Å", "the potential has no spin, and was given Y in place of Tb"], "other_endings": ["in the same DFT with CuS ending in Cu, S at 0.7 Å, S at 2.8 Å, which ranks 0.22 J/m² behind: electron barrier 2.46 eV, hole barrier 0.08 eV, dipole +1.68 eV and work of separation 0.26 J/m², with a bare work function of 3.53 eV for CuS and Cu–Rb nearest across (its joined cell's furthest atom, of Cu, moved 0.55 Å; less sure, for charge in r²SCAN's own bands)"], "bonding": "shortest distance across 3.21 Å (S–Rb, the film's atom first); contacts within 1.17 times their covalent radii and 0.7 Å of both atoms' shortest: S–Rb 6.5 per nm² at 3.21–3.65 Å, Cu–Rb 4.3 per nm² at 3.49–3.84 Å", "structure": {"cell_A": [[-6.323, -3.65, 0.0], [6.323, -10.951, 0.0], [0.0, 0.0, 53.76]], "symbols": "Rb Se Se Tb Tb Se Se Rb Rb Se Se Tb Tb Se Se Rb Rb Se Se Tb Tb Se Se Rb Rb Se Se Tb Tb Se Se Rb Rb Se Se Tb Tb Se Se Rb Rb Se Se Tb Tb Se Se Rb Rb Se Se Tb Tb Se Se Rb Rb Se Se Tb Tb Se Se Rb Rb Se Se Tb Tb Se Se Rb Cu S S Cu Cu S Cu S S Cu Cu S Cu S S Cu Cu S Cu S S Cu Cu S Cu S S Cu Cu S Cu S S Cu Cu S Cu S S Cu Cu S Cu S S Cu Cu S Cu S S Cu Cu S Cu S S Cu Cu S Cu S S Cu Cu S Cu S S Cu Cu S Cu S S Cu Cu S Cu S S Cu Cu S Cu S S Cu Cu S Cu S S Cu Cu S", "substrate_atoms": 72, "positions_from_the_learned_potential_A": [[-0.02, -7.32, 6.96], [-2.12, -8.52, 9.08], [0.01, -4.86, 9.07], [2.12, -6.08, 10.62], [-2.13, -6.1, 10.63], [0.0, -7.3, 12.19], [-4.22, -7.3, 12.19], [0.0, -4.87, 14.57], [-2.11, -8.52, 14.57], [-2.11, -6.08, 16.96], [2.11, -6.08, 16.96], [-4.22, -7.3, 18.52], [-0.0, -7.3, 18.52], [0.0, -4.87, 20.09], [-2.11, -8.52, 20.09], [2.11, -6.08, 22.47], [-2.11, -6.08, 22.47], [-0.02, -7.31, 24.77], [-4.2, -7.3, 24.76], [-2.15, -8.53, 26.41], [0.02, -4.87, 26.37], [2.08, -6.1, 27.9], [-2.13, -6.05, 27.88], [-0.31, -7.48, 30.19], [-2.13, -3.67, 6.96], [-4.22, -4.87, 9.08], [-2.1, -1.21, 9.07], [0.01, -2.43, 10.62], [-4.24, -2.45, 10.63], [-2.11, -3.65, 12.19], [-6.32, -3.65, 12.19], [-2.11, -1.22, 14.57], [-4.22, -4.87, 14.57], [-4.22, -2.43, 16.96], [-0.0, -2.43, 16.96], [-6.32, -3.65, 18.52], [-2.11, -3.65, 18.52], [-2.11, -1.22, 20.09], [-4.22, -4.87, 20.09], [0.0, -2.43, 22.47], [-4.22, -2.43, 22.47], [-2.12, -3.66, 24.74], [0.02, -14.59, 24.74], [-4.22, -4.86, 26.38], [4.23, -12.16, 26.33], [0.01, -2.41, 27.82], [2.12, -13.37, 27.88], [-1.96, -3.48, 30.16], [2.09, -10.97, 6.96], [-0.01, -12.17, 9.08], [2.11, -8.51, 9.07], [4.23, -9.73, 10.62], [-0.02, -9.75, 10.63], [2.11, -10.95, 12.19], [-2.11, -10.95, 12.19], [2.11, -8.52, 14.57], [-0.0, -12.17, 14.57], [-0.0, -9.73, 16.96], [4.22, -9.73, 16.96], [-2.11, -10.95, 18.52], [2.11, -10.95, 18.52], [2.11, -8.52, 20.09], [0.0, -12.17, 20.09], [4.22, -9.73, 22.47], [-0.0, -9.73, 22.47], [2.09, -10.95, 24.74], [-2.1, -10.93, 24.76], [-0.01, -12.18, 26.39], [2.12, -8.5, 26.37], [4.22, -9.74, 27.83], [0.0, -9.76, 27.87], [2.24, -10.9, 30.17], [3.85, -12.19, 46.8], [-1.42, -3.06, 46.5], [-1.42, -3.05, 44.32], [-3.52, -3.05, 43.58], [3.88, -12.17, 41.27], [-3.5, -3.04, 41.27], [-3.5, -3.05, 38.94], [-1.4, -3.05, 38.19], [-1.39, -3.05, 36.11], [3.88, -12.18, 35.28], [-3.51, -3.04, 33.42], [3.83, -12.15, 32.96], [3.85, -8.54, 46.8], [4.91, -10.36, 46.5], [4.91, -10.35, 44.32], [2.8, -10.35, 43.58], [3.88, -8.51, 41.27], [2.82, -10.34, 41.27], [2.82, -10.35, 38.94], [4.93, -10.35, 38.19], [4.94, -10.36, 36.1], [3.88, -8.54, 35.24], [2.79, -10.36, 33.67], [3.87, -8.61, 32.93], [0.69, -14.01, 46.8], [-4.58, -4.89, 46.5], [-4.58, -4.88, 44.32], [-0.36, -1.23, 43.58], [0.72, -13.99, 41.27], [-0.34, -1.21, 41.27], [-0.34, -1.22, 38.94], [-4.56, -4.87, 38.19], [-4.57, -4.89, 36.1], [0.71, -14.02, 35.24], [-0.37, -1.19, 33.14], [0.72, -13.97, 32.94], [0.69, -10.36, 46.8], [1.74, -12.19, 46.5], [1.75, -12.18, 44.32], [-0.36, -12.18, 43.58], [0.72, -10.34, 41.27], [-0.34, -12.17, 41.27], [-0.34, -12.17, 38.94], [1.77, -12.17, 38.19], [1.76, -12.19, 36.1], [0.7, -10.36, 35.31], [-0.34, -12.12, 33.13], [0.7, -10.27, 33.01], [0.69, -6.71, 46.8], [1.74, -8.54, 46.5], [1.75, -8.53, 44.32], [-0.36, -8.53, 43.58], [0.72, -6.69, 41.27], [-0.34, -8.52, 41.27], [-0.34, -8.52, 38.94], [1.77, -8.52, 38.19], [1.78, -8.52, 36.11], [0.71, -6.69, 35.36], [-0.34, -8.48, 33.71], [0.76, -6.7, 33.09], [0.69, -3.06, 46.8], [1.74, -4.89, 46.5], [1.75, -4.88, 44.32], [-0.36, -4.88, 43.58], [0.72, -3.04, 41.27], [-0.34, -4.86, 41.27], [-0.34, -4.87, 38.94], [1.77, -4.87, 38.19], [1.77, -4.87, 36.1], [0.71, -3.06, 35.25], [-0.34, -4.89, 33.24], [0.68, -3.04, 32.95], [-2.47, -8.54, 46.8], [-1.42, -10.36, 46.5], [-1.42, -10.35, 44.32], [2.8, -6.7, 43.58], [-2.45, -8.51, 41.27], [2.82, -6.69, 41.27], [2.82, -6.7, 38.94], [-1.4, -10.35, 38.19], [-1.41, -10.37, 36.1], [-2.46, -8.53, 35.25], [2.9, -6.72, 33.12], [-2.37, -8.53, 32.92], [-2.47, -4.89, 46.8], [-1.42, -6.71, 46.5], [-1.42, -6.7, 44.32], [-3.52, -6.7, 43.58], [-2.45, -4.86, 41.27], [-3.5, -6.69, 41.27], [-3.5, -6.7, 38.94], [-1.4, -6.7, 38.19], [-1.41, -6.7, 36.11], [-2.46, -4.87, 35.33], [-3.52, -6.75, 33.09], [-2.47, -4.89, 33.05]], "relaxed_positions_A": [[-0.02, -7.32, 6.96], [-2.12, -8.52, 9.08], [0.01, -4.86, 9.07], [2.12, -6.08, 10.62], [-2.13, -6.1, 10.63], [0.0, -7.3, 12.19], [-4.22, -7.3, 12.19], [0.0, -4.87, 14.57], [-2.11, -8.52, 14.57], [-2.11, -6.08, 16.96], [2.11, -6.08, 16.96], [-4.22, -7.3, 18.52], [0.0, -7.3, 18.52], [0.0, -4.87, 20.09], [-2.11, -8.52, 20.09], [2.11, -6.08, 22.47], [-2.11, -6.08, 22.47], [-0.02, -7.31, 24.85], [-4.2, -7.31, 24.84], [-2.14, -8.53, 26.46], [0.02, -4.86, 26.43], [2.08, -6.09, 27.99], [-2.12, -6.05, 27.94], [-0.3, -7.47, 30.23], [-2.13, -3.67, 6.96], [-4.22, -4.87, 9.08], [-2.1, -1.21, 9.07], [0.01, -2.43, 10.62], [-4.24, -2.45, 10.63], [-2.11, -3.65, 12.19], [-6.32, -3.65, 12.19], [-2.11, -1.22, 14.57], [-4.22, -4.87, 14.57], [-4.22, -2.43, 16.96], [0.0, -2.43, 16.96], [-6.32, -3.65, 18.52], [-2.11, -3.65, 18.52], [-2.11, -1.22, 20.09], [-4.22, -4.87, 20.09], [0.0, -2.43, 22.47], [-4.22, -2.43, 22.47], [-2.1, -3.65, 24.82], [0.01, -14.59, 24.81], [-4.21, -4.86, 26.41], [4.23, -12.15, 26.39], [0.02, -2.4, 27.9], [2.13, -13.38, 27.93], [-1.96, -3.49, 30.22], [2.09, -10.97, 6.96], [-0.01, -12.17, 9.08], [2.11, -8.51, 9.07], [4.23, -9.73, 10.62], [-0.02, -9.75, 10.63], [2.11, -10.95, 12.19], [-2.11, -10.95, 12.19], [2.11, -8.52, 14.57], [0.0, -12.17, 14.57], [0.0, -9.73, 16.96], [4.22, -9.73, 16.96], [-2.11, -10.95, 18.52], [2.11, -10.95, 18.52], [2.11, -8.52, 20.09], [0.0, -12.17, 20.09], [4.22, -9.73, 22.47], [0.0, -9.73, 22.47], [2.1, -10.94, 24.83], [-2.11, -10.94, 24.84], [-0.0, -12.18, 26.42], [2.12, -8.5, 26.44], [4.23, -9.74, 27.93], [0.0, -9.76, 27.94], [2.17, -10.96, 30.2], [3.85, -12.2, 46.87], [-1.41, -3.08, 46.58], [-1.41, -3.07, 44.39], [-3.52, -3.07, 43.65], [3.88, -12.18, 41.35], [-3.5, -3.05, 41.35], [-3.5, -3.06, 39.02], [-1.39, -3.06, 38.27], [-1.39, -3.05, 36.18], [3.86, -12.19, 35.36], [-3.54, -3.05, 33.54], [3.82, -12.18, 33.03], [3.85, -8.55, 46.87], [4.91, -10.38, 46.58], [4.91, -10.37, 44.39], [2.8, -10.37, 43.65], [3.88, -8.53, 41.35], [2.83, -10.35, 41.35], [2.82, -10.36, 39.02], [4.93, -10.36, 38.27], [4.93, -10.36, 36.17], [3.87, -8.53, 35.33], [2.8, -10.36, 33.59], [3.9, -8.6, 33.01], [0.69, -14.03, 46.87], [-4.58, -4.9, 46.58], [-4.57, -4.89, 44.39], [-0.36, -1.24, 43.65], [0.72, -14.0, 41.35], [-0.34, -1.23, 41.35], [-0.34, -1.23, 39.02], [-4.55, -4.89, 38.27], [-4.57, -4.88, 36.18], [0.7, -14.01, 35.33], [-0.38, -1.24, 33.21], [0.7, -14.02, 33.02], [0.69, -10.38, 46.87], [1.75, -12.2, 46.58], [1.75, -12.19, 44.39], [-0.36, -12.19, 43.65], [0.72, -10.35, 41.35], [-0.34, -12.18, 41.35], [-0.34, -12.19, 39.02], [1.77, -12.19, 38.27], [1.75, -12.19, 36.18], [0.71, -10.35, 35.38], [-0.3, -12.15, 33.24], [0.69, -10.28, 33.07], [0.69, -6.73, 46.87], [1.75, -8.55, 46.58], [1.75, -8.54, 44.39], [-0.36, -8.54, 43.65], [0.72, -6.7, 41.35], [-0.34, -8.53, 41.35], [-0.34, -8.54, 39.02], [1.77, -8.54, 38.27], [1.78, -8.53, 36.19], [0.71, -6.69, 35.42], [-0.32, -8.45, 33.62], [0.77, -6.65, 33.14], [0.69, -3.08, 46.87], [1.75, -4.9, 46.58], [1.75, -4.89, 44.39], [-0.36, -4.89, 43.65], [0.72, -3.05, 41.35], [-0.34, -4.88, 41.35], [-0.34, -4.88, 39.02], [1.77, -4.89, 38.27], [1.78, -4.87, 36.18], [0.7, -3.05, 35.33], [-0.4, -4.88, 33.45], [0.68, -3.08, 33.02], [-2.47, -8.55, 46.87], [-1.41, -10.38, 46.58], [-1.41, -10.37, 44.39], [2.8, -6.72, 43.65], [-2.44, -8.53, 41.35], [2.83, -6.7, 41.35], [2.82, -6.71, 39.02], [-1.39, -10.36, 38.27], [-1.41, -10.37, 36.18], [-2.44, -8.52, 35.34], [2.89, -6.74, 33.19], [-2.39, -8.54, 33.02], [-2.47, -4.9, 46.87], [-1.41, -6.73, 46.58], [-1.41, -6.72, 44.39], [-3.52, -6.72, 43.65], [-2.44, -4.88, 41.35], [-3.5, -6.7, 41.35], [-3.5, -6.71, 39.02], [-1.39, -6.71, 38.27], [-1.4, -6.71, 36.19], [-2.45, -4.87, 35.39], [-3.52, -6.75, 33.19], [-2.51, -4.89, 33.1]], "largest_force_eV_per_A": 0.023}, "notes_on_the_results": {"warnings": ["RbTbSe₂'s bare levels, and so the dipole, are those of its partly filled plane, and may be far from a real surface's. So may the line-up, where the crystals hardly bond.", "The Fermi level has reached r²SCAN's own valence band, whose carriers hold it back, so the barriers are less sure. The edges are read just behind the relaxed atoms."]}, "run_times": ["structure search with the learned potential PET-MAD and D3 (168 atoms): 270 s on 16 vCPUs (AMD EPYC).", "r²SCAN+rVV10 potentials and edges of a bulk crystal in our DFT code (4 atoms): 6 s on 16 vCPUs (AMD EPYC).", "HSE06 band edges of a bulk crystal in our DFT code (4 atoms): 34 s on 16 vCPUs (AMD EPYC).", "r²SCAN+rVV10 relaxation of a slab in our DFT code, 5 runs (72 to 168 atoms): 89 to 1,782 s each on 16 vCPUs (AMD EPYC, Intel Xeon).", "r²SCAN+rVV10 single point of a slab in our DFT code, 2 runs (168 atoms): 848 to 1,197 s each on 60 vCPUs (AMD EPYC, Intel Xeon).", "r²SCAN+rVV10 single point of a slab in our DFT code, 3 runs (72 to 96 atoms): 167 to 250 s each on 16 vCPUs (AMD EPYC, Intel Xeon)."]}